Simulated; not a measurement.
{"formula": "RbBeAsO4", "space_group": "Pna2_1", "property": "effective masses", "method": {"name": "r²SCAN without spin–orbit coupling or phonons, as the bare bands' conductivity masses, averaged over each edge's carriers at 300 K", "program": "The DFT code and BoltzTraP2 26.3.1", "known_error": "We have no test on bands as narrow as its holes', whose masses depend strongly on the functional, and whose real carriers often hop as small polarons, while in our tests the electrons' masses of 12 semiconductors were 8% off HSE06's."}, "notes": ["A carrier's mass is the harmonic mean over directions.", "The distance to the next band is the least at one k-point, among the states within 0.1 eV of the edge.", "The remaining notes are on the crystal's structure and ground state.", "The gap in r²SCAN is typically 20 to 30% too narrow, by our tests."], "values": {"electron_mass_mₑ": 0.52, "electron_masses_by_direction_mₑ": {"along b": 0.5, "along c": 0.51, "along a": 0.54}, "electron_density_of_states_mass_mₑ": 0.51, "effective_density_of_conduction_states_at_300_K_per_cm3": 9.1e+18, "conduction_bottom_at": "Γ", "distance_to_the_next_conduction_band_eV": 1.23, "hole_mass_mₑ": 3.7, "hole_masses_by_direction_mₑ": {"along a": 2.3, "along b": 3.4, "along c": 13}, "hole_density_of_states_mass_mₑ": 4.2, "effective_density_of_valence_states_at_300_K_per_cm3": 2.2e+20, "valence_top_at": "Γ", "distance_to_the_next_valence_band_eV": 0.07}, "structure": {"cell": {"a": 8.979, "b": 8.808, "c": 5.101}, "sites": [["Rb", "4a", 0.0046, 0.2045, 0], ["Be", "4a", 0.1814, 0.4094, 0.4924], ["As", "4a", 0.183, 0.5836, 0.9908], ["O", "4a", -0.0016, 0.6049, 0.9836], ["O", "4a", 0.241, 0.4433, 0.7885], ["O", "4a", 0.2441, 0.2477, 0.3839], ["O", "4a", 0.2425, 0.5445, 0.2971]], "relaxed_in": "r²SCAN", "starting_structure": "a guess, made by putting other elements into another crystal's structure, and relaxing or resizing it with learned potentials"}, "ground_state": {"method": "r²SCAN", "program": "dft", "energy_above_hull_meV_per_atom": 0, "magnetic_order": "none"}, "run_times": {"this_property": ["r²SCAN single point with band energies, 5 runs (28 atoms, 24 k-points): from 11 s (bands at 35 k-points) to 76 s (bands at 320 k-points) on 16 vCPUs, summing to 3.5 min.", "BoltzTraP2, band interpolation and Boltzmann transport (28 atoms, 6 bands, 400 irreducible k-points): 4 s on 4 vCPUs (Intel Xeon).", "Together these used 57 vCPU-minutes."]}}